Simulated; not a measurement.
{"series": "Ordered monolayers: R = 11-hydroxyundecyl; bare anatase TiO₂(101); 5.17 molecules per nm²", "what_changes": "the head", "about": "These values are gathered from the members' own records, and the series may have further members that aren't given here. A pair of members is compared in the methods that have both. The methods disagree on it if two put it in opposite orders, each by more than any stated margin, and it's otherwise too close to tell if one is within that margin. Signs are counted likewise. A percentage is null where the mean size is within the margin. Agreement between methods doesn't show that they're right.", "quantities": [{"quantity": "the energy of the equation, per molecule, in eV", "methods_and_checks": ["Plane-wave PAW DFT in VASP 6.6.1, at 0 K with no vibrations. rev-vdW-DF2 relaxed the structures, and r²SCAN+rVV10, optB88-vdW and BEEF-vdW are single points on those. These calculations missed our marks against measured monolayers, as their changes of work function are off by 69 to 87%, mostly too negative, and their energies are unchecked. A second, harder search of 55 random layers found a packing over 0.1 eV lower for 3 of them, by up to 0.3 eV (16%). It moved their changes of work function, which depend strongly on the packing, by about 0.14 eV (12%) on average, and by up to 1.6 eV."], "members": [{"member": "R–COOH → RCOO* + H*", "rev-vdW-DF2": -2.19, "r²SCAN+rVV10": -2.36, "optB88-vdW": -2.73, "BEEF-vdW": -1.49}, {"member": "R–PO(OH)₂ → RPO₃H* + H*", "note": "Protons moved as it relaxed. In each cell the molecules have given 1 to the face, where by the equation they give 2. The values are of the relaxed structure.", "rev-vdW-DF2": -2.86, "r²SCAN+rVV10": -3.08, "optB88-vdW": -3.41, "BEEF-vdW": -2.02}, {"member": "R–SH → RS* + H*", "note": "Protons moved as it relaxed. In each cell the molecules have given 1 to the face, where by the equation they give 2. The values are of the relaxed structure.", "rev-vdW-DF2": -1.72, "r²SCAN+rVV10": -1.87, "optB88-vdW": -2.2, "BEEF-vdW": -1.0}], "agreement": {"margin": 0.1, "all methods": {"on_each_member's_sign": {"agree": 3, "disagree": 0}, "on_each_pair's_order": {"agree": 3, "disagree": 0}}, "r²SCAN+rVV10 against rev-vdW-DF2": {"on_each_member's_sign": {"agree": 3, "disagree": 0}, "on_each_pair's_order": {"agree": 3, "disagree": 0}, "mean_difference": -0.18, "mean_absolute_difference_as_percent_of_the_mean_size": 8.0, "mean_absolute_difference_in_changes_between_members_as_percent_of_their_mean_size": 6.1}, "optB88-vdW against rev-vdW-DF2": {"on_each_member's_sign": {"agree": 3, "disagree": 0}, "on_each_pair's_order": {"agree": 3, "disagree": 0}, "mean_difference": -0.523, "mean_absolute_difference_as_percent_of_the_mean_size": 23.2, "mean_absolute_difference_in_changes_between_members_as_percent_of_their_mean_size": 6.1}, "BEEF-vdW against rev-vdW-DF2": {"on_each_member's_sign": {"agree": 3, "disagree": 0}, "on_each_pair's_order": {"agree": 3, "disagree": 0}, "mean_difference": 0.753, "mean_absolute_difference_as_percent_of_the_mean_size": 33.4, "mean_absolute_difference_in_changes_between_members_as_percent_of_their_mean_size": 12.3}}}, {"quantity": "the change of work function, in eV", "methods_and_checks": ["Plane-wave PAW DFT in VASP 6.6.1, at 0 K with no vibrations. rev-vdW-DF2 relaxed the structures, and r²SCAN+rVV10, optB88-vdW and BEEF-vdW are single points on those. These calculations missed our marks against measured monolayers, as their changes of work function are off by 69 to 87%, mostly too negative, and their energies are unchecked. A second, harder search of 55 random layers found a packing over 0.1 eV lower for 3 of them, by up to 0.3 eV (16%). It moved their changes of work function, which depend strongly on the packing, by about 0.14 eV (12%) on average, and by up to 1.6 eV."], "members": [{"member": "R–COOH → RCOO* + H*", "rev-vdW-DF2": -0.11, "r²SCAN+rVV10": -0.06, "optB88-vdW": -0.09, "BEEF-vdW": 0.0}, {"member": "R–PO(OH)₂ → RPO₃H* + H*", "note": "Protons moved as it relaxed. In each cell the molecules have given 1 to the face, where by the equation they give 2. The values are of the relaxed structure.", "rev-vdW-DF2": -0.81, "r²SCAN+rVV10": -0.8, "optB88-vdW": -0.8, "BEEF-vdW": -0.75}, {"member": "R–SH → RS* + H*", "note": "Protons moved as it relaxed. In each cell the molecules have given 1 to the face, where by the equation they give 2. The values are of the relaxed structure.", "rev-vdW-DF2": -0.45, "r²SCAN+rVV10": -0.43, "optB88-vdW": -0.44, "BEEF-vdW": -0.39}], "agreement": {"margin": 0.3, "all methods": {"on_each_member's_sign": {"agree": 2, "disagree": 0, "too_close_to_tell": 1}, "on_each_pair's_order": {"agree": 3, "disagree": 0}}, "r²SCAN+rVV10 against rev-vdW-DF2": {"on_each_member's_sign": {"agree": 2, "disagree": 0, "too_close_to_tell": 1}, "on_each_pair's_order": {"agree": 3, "disagree": 0}, "mean_difference": 0.0267, "mean_absolute_difference_as_percent_of_the_mean_size": 5.8, "mean_absolute_difference_in_changes_between_members_as_percent_of_their_mean_size": 5.7}, "optB88-vdW against rev-vdW-DF2": {"on_each_member's_sign": {"agree": 2, "disagree": 0, "too_close_to_tell": 1}, "on_each_pair's_order": {"agree": 3, "disagree": 0}, "mean_difference": 0.0133, "mean_absolute_difference_as_percent_of_the_mean_size": 2.9, "mean_absolute_difference_in_changes_between_members_as_percent_of_their_mean_size": 1.4}, "BEEF-vdW against rev-vdW-DF2": {"on_each_member's_sign": {"agree": 2, "disagree": 0, "too_close_to_tell": 1}, "on_each_pair's_order": {"agree": 3, "disagree": 0}, "mean_difference": 0.0767, "mean_absolute_difference_as_percent_of_the_mean_size": 16.8, "mean_absolute_difference_in_changes_between_members_as_percent_of_their_mean_size": 7.1}}}]}